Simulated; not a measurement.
{"series": "Selective deposition: each precursor on a layer of AcOH [acetic acid] on methylated amorphous SiO₂ (a model of SiOCH), with 2.8 Si–CH₃ and 1.4 OH per nm²", "what_changes": "the precursor", "about": "These values are gathered from the members' own records, and the series may have further members that aren't given here. A pair of members is compared in the methods that have both. The methods disagree on it if two put it in opposite orders, each by more than any stated margin, and it's otherwise too close to tell if one is within that margin. Signs are counted likewise. A percentage is null where the mean size is within the margin. Agreement between methods doesn't show that they're right.", "quantities": [{"quantity": "the whole precursor's adsorption energy on the full layer, in eV", "methods_and_checks": ["Plane-wave PAW DFT on slabs in the DFT code. Learned potentials proposed the structures, r²SCAN+rVV10 converged them, and any other method is a single point on those. Energies have no zero-point terms. Each member has the fastest of its searched reactions, by transition-state theory at 250 °C and 10 Pa, so the sort can change along the series. A product can fall back until its by-product leaves, or until a further step uses it up, which is assumed to take a second. An H atom that splits off an arriving molecule on a metal is assumed not to return. The layer is one packing in a small periodic cell, on an ideal slab, and a missing molecule repeats in every cell. A real layer has a range of gaps, and boundaries and dirt, and can spread aside to make room. A co-reactant can also change it, as by hydrolysing a silane's remaining ligands. So these numbers don't say whether a real film grows. No barrier in a layer has been checked against a measurement. Forty cases on layers were searched again, from another seed and with twice the effort. In r²SCAN+rVV10, 76 bound states moved by 0.06 eV on average (5% of the binding), and three were lower by 0.2 to 0.9 eV. 126 reactions' tops moved by 0.15 eV (13% of their mean distance from the gas's level): 12 were lower by 0.2 to 1.3 eV, and 14 higher by 0.2 to 1.0. So the fastest rate at 250 °C moved over a hundredfold on 17 of 75 faces. Both searches share their potentials and their rules for sites, and can miss the same path. These are calculated steps on ideal slabs, and no forecast of whether or where a film grows, even where the methods agree. A rule that we built on such steps called 22 of 50 published cases of selective deposition rightly (44%), where always saying “no selectivity” gets 25."], "members": [{"member": "CoCp(CO)₂ [dicarbonyl(cyclopentadienyl)cobalt]", "r²SCAN+rVV10": -0.73, "rev-vdW-DF2": -0.59, "optB88-vdW": -0.93, "HSE06-D3(BJ)": -0.77, "ωB97M-V": -0.82}, {"member": "Hf(NMe₂)₄ [tetrakis(dimethylamido)hafnium]", "r²SCAN+rVV10": -0.8, "rev-vdW-DF2": -0.71, "optB88-vdW": -1.09, "HSE06-D3(BJ)": -0.93, "ωB97M-V": -0.9}, {"member": "HfCl₄ [hafnium tetrachloride]", "r²SCAN+rVV10": -0.99, "rev-vdW-DF2": -0.88, "optB88-vdW": -1.09, "HSE06-D3(BJ)": -1.15, "ωB97M-V": -1.06}, {"member": "MoCl₅ [molybdenum pentachloride]", "r²SCAN+rVV10": -0.5, "rev-vdW-DF2": -0.45, "optB88-vdW": -0.65, "HSE06-D3(BJ)": -0.66}, {"member": "MoO₂Cl₂ [dichlorodioxomolybdenum]", "r²SCAN+rVV10": -0.57, "rev-vdW-DF2": -0.43, "optB88-vdW": -0.62, "HSE06-D3(BJ)": -0.65, "ωB97M-V": -0.6}, {"member": "Ru(EtCp)(NC₄H₄) [(ethylcyclopentadienyl)(pyrrolyl)ruthenium]", "r²SCAN+rVV10": -0.65, "rev-vdW-DF2": -0.59, "optB88-vdW": -0.86, "HSE06-D3(BJ)": -0.76, "ωB97M-V": -0.74}, {"member": "Ru(EtCp)(dmpd) [(2,4-dimethylpentadienyl)(ethylcyclopentadienyl)ruthenium]", "r²SCAN+rVV10": -0.67, "rev-vdW-DF2": -0.62, "optB88-vdW": -0.9, "HSE06-D3(BJ)": -0.79, "ωB97M-V": -0.77}, {"member": "Ru(EtCp)₂ [bis(ethylcyclopentadienyl)ruthenium]", "r²SCAN+rVV10": -0.69, "rev-vdW-DF2": -0.62, "optB88-vdW": -0.95, "HSE06-D3(BJ)": -0.8, "ωB97M-V": -0.79}, {"member": "Ru(PhEt)(Et-chd) [(1-ethyl-1,4-cyclohexadiene)(ethylbenzene)ruthenium]", "r²SCAN+rVV10": -0.79, "rev-vdW-DF2": -0.73, "optB88-vdW": -1.08, "HSE06-D3(BJ)": -0.91, "ωB97M-V": -0.9}, {"member": "Ru(acac)₂(CO)₂ [bis(acetylacetonato)dicarbonylruthenium]", "r²SCAN+rVV10": -0.95, "rev-vdW-DF2": -0.88, "optB88-vdW": -1.29, "ωB97M-V": -1.04}, {"member": "Ru(chd)(CO)₃ [tricarbonyl(1,3-cyclohexadiene)ruthenium]", "r²SCAN+rVV10": -0.59, "rev-vdW-DF2": -0.5, "optB88-vdW": -0.77, "HSE06-D3(BJ)": -0.66, "ωB97M-V": -0.63}, {"member": "Ru(cymene)(chd) [(1,3-cyclohexadiene)(p-cymene)ruthenium]", "r²SCAN+rVV10": -0.76, "rev-vdW-DF2": -0.7, "optB88-vdW": -1.06, "HSE06-D3(BJ)": -0.89, "ωB97M-V": -0.89}, {"member": "Ru(dmbd)(CO)₃ [tricarbonyl(2,3-dimethylbutadiene)ruthenium]", "r²SCAN+rVV10": -0.59, "rev-vdW-DF2": -0.51, "optB88-vdW": -0.84, "ωB97M-V": -0.67}, {"member": "Ru(tmm)(CO)₃ [tricarbonyl(trimethylenemethane)ruthenium]", "r²SCAN+rVV10": -0.52, "rev-vdW-DF2": -0.46, "HSE06-D3(BJ)": -0.59, "ωB97M-V": -0.56}, {"member": "RuCpEt(CO)₂ [dicarbonyl(cyclopentadienyl)(ethyl)ruthenium]", "r²SCAN+rVV10": -0.59, "rev-vdW-DF2": -0.53, "optB88-vdW": -0.75, "HSE06-D3(BJ)": -0.67, "ωB97M-V": -0.63}, {"member": "RuCp₂ [bis(cyclopentadienyl)ruthenium]", "r²SCAN+rVV10": -0.57, "rev-vdW-DF2": -0.51, "optB88-vdW": -0.73, "HSE06-D3(BJ)": -0.65, "ωB97M-V": -0.63}, {"member": "RuO₄ [ruthenium tetroxide]", "r²SCAN+rVV10": -0.61, "rev-vdW-DF2": -0.46, "optB88-vdW": -0.7, "HSE06-D3(BJ)": -0.67, "ωB97M-V": -0.6}, {"member": "Ta(NMe₂)₅ [pentakis(dimethylamido)tantalum]", "r²SCAN+rVV10": -0.64, "rev-vdW-DF2": -0.57, "optB88-vdW": -0.93, "HSE06-D3(BJ)": -0.77, "ωB97M-V": -0.75}]}, {"quantity": "the energy of the fastest reaction's top on the full layer, from the reactants, in eV", "methods_and_checks": ["Plane-wave PAW DFT on slabs in the DFT code. Learned potentials proposed the structures, r²SCAN+rVV10 converged them, and any other method is a single point on those. Energies have no zero-point terms. Each member has the fastest of its searched reactions, by transition-state theory at 250 °C and 10 Pa, so the sort can change along the series. A product can fall back until its by-product leaves, or until a further step uses it up, which is assumed to take a second. An H atom that splits off an arriving molecule on a metal is assumed not to return. The layer is one packing in a small periodic cell, on an ideal slab, and a missing molecule repeats in every cell. A real layer has a range of gaps, and boundaries and dirt, and can spread aside to make room. A co-reactant can also change it, as by hydrolysing a silane's remaining ligands. So these numbers don't say whether a real film grows. No barrier in a layer has been checked against a measurement. Forty cases on layers were searched again, from another seed and with twice the effort. In r²SCAN+rVV10, 76 bound states moved by 0.06 eV on average (5% of the binding), and three were lower by 0.2 to 0.9 eV. 126 reactions' tops moved by 0.15 eV (13% of their mean distance from the gas's level): 12 were lower by 0.2 to 1.3 eV, and 14 higher by 0.2 to 1.0. So the fastest rate at 250 °C moved over a hundredfold on 17 of 75 faces. Both searches share their potentials and their rules for sites, and can miss the same path. These are calculated steps on ideal slabs, and no forecast of whether or where a film grows, even where the methods agree. A rule that we built on such steps called 22 of 50 published cases of selective deposition rightly (44%), where always saying “no selectivity” gets 25."], "members": [{"member": "CoCp(CO)₂ [dicarbonyl(cyclopentadienyl)cobalt]", "note": "CoCp(CO)₂ → Co(C₅H₅)(CO)* + CO.", "r²SCAN+rVV10": 1.45, "rev-vdW-DF2": 1.6, "optB88-vdW": 1.27, "HSE06-D3(BJ)": 1.09, "ωB97M-V": 0.87}, {"member": "Hf(NMe₂)₄ [tetrakis(dimethylamido)hafnium]", "note": "O–H* + Hf(NMe₂)₄ → O–Hf(NMe₂)₃* + HNMe₂. Its top is a constrained structure, and no saddle.", "r²SCAN+rVV10": -0.26, "rev-vdW-DF2": -0.21, "optB88-vdW": -0.59, "HSE06-D3(BJ)": -0.41, "ωB97M-V": -0.32}, {"member": "HfCl₄ [hafnium tetrachloride]", "note": "O–H* + HfCl₄ → O–HfCl₃* + HCl.", "r²SCAN+rVV10": 0.28, "rev-vdW-DF2": 0.36, "optB88-vdW": 0.11, "HSE06-D3(BJ)": 0.15, "ωB97M-V": 0.27}, {"member": "MoCl₅ [molybdenum pentachloride]", "note": "[C₂H₃O₂]* + MoCl₅ → Cl* + [C₂H₃O₂]MoCl₄, where the inhibitor's group is in square brackets. Its top is a constrained structure, and no saddle. Somewhere on its path other bonds changed too, or an inhibitor was pushed up.", "rev-vdW-DF2": 0.71, "optB88-vdW": 0.53, "HSE06-D3(BJ)": 0.69}, {"member": "MoO₂Cl₂ [dichlorodioxomolybdenum]", "note": "O–H* + MoO₂Cl₂ → O–MoO₂Cl* + HCl.", "r²SCAN+rVV10": 0.66, "rev-vdW-DF2": 0.73, "optB88-vdW": 0.52, "HSE06-D3(BJ)": 0.54, "ωB97M-V": 0.72}, {"member": "Ru(EtCp)(NC₄H₄) [(ethylcyclopentadienyl)(pyrrolyl)ruthenium]", "note": "O–H* + Ru(EtCp)(NC₄H₄) → O–Ru(EtCp)* + pyrrole. It rises to its products."}, {"member": "Ru(EtCp)(dmpd) [(2,4-dimethylpentadienyl)(ethylcyclopentadienyl)ruthenium]", "note": "O–H* + Ru(EtCp)(dmpd) → O–Ru(EtCp)* + Hdmpd. Its top is a constrained structure, and no saddle.", "r²SCAN+rVV10": 0.86, "rev-vdW-DF2": 0.96, "optB88-vdW": 0.55, "HSE06-D3(BJ)": 0.84, "ωB97M-V": 0.77}, {"member": "Ru(EtCp)₂ [bis(ethylcyclopentadienyl)ruthenium]", "note": "O–H* + Ru(EtCp)₂ → O–Ru(EtCp)* + EtCpH.", "r²SCAN+rVV10": 1.72, "rev-vdW-DF2": 1.74, "optB88-vdW": 1.29, "HSE06-D3(BJ)": 1.83, "ωB97M-V": 1.96}, {"member": "Ru(PhEt)(Et-chd) [(1-ethyl-1,4-cyclohexadiene)(ethylbenzene)ruthenium]", "note": "O–H* + Ru(PhEt)(Et-chd) → O–Ru(PhEt)(Et-chd·H)*.", "r²SCAN+rVV10": 1.11, "rev-vdW-DF2": 1.16, "optB88-vdW": 0.73, "HSE06-D3(BJ)": 1.13, "ωB97M-V": 1.04}, {"member": "Ru(acac)₂(CO)₂ [bis(acetylacetonato)dicarbonylruthenium]", "note": "O–H* + Ru(acac)₂(CO)₂ → O–Ru(acac)(CO)₂* + Hacac. Its top is a constrained structure, and no saddle.", "r²SCAN+rVV10": 1.03, "rev-vdW-DF2": 1.14, "optB88-vdW": 0.76, "HSE06-D3(BJ)": 0.99, "ωB97M-V": 0.88}, {"member": "Ru(chd)(CO)₃ [tricarbonyl(1,3-cyclohexadiene)ruthenium]", "note": "Ru(chd)(CO)₃ → Ru(chd)(CO)₂* + CO.", "r²SCAN+rVV10": 0.94, "rev-vdW-DF2": 1.02, "optB88-vdW": 0.69, "HSE06-D3(BJ)": 0.93, "ωB97M-V": 0.76}, {"member": "Ru(cymene)(chd) [(1,3-cyclohexadiene)(p-cymene)ruthenium]", "note": "O–H* + Ru(cymene)(chd) → O–Ru(cymene)(chd·H)*. Its top is a constrained structure, and no saddle.", "r²SCAN+rVV10": 1.16, "rev-vdW-DF2": 1.27, "optB88-vdW": 0.77, "HSE06-D3(BJ)": 1.22, "ωB97M-V": 1.2}, {"member": "Ru(dmbd)(CO)₃ [tricarbonyl(2,3-dimethylbutadiene)ruthenium]", "note": "Ru(dmbd)(CO)₃ → Ru(dmbd)(CO)₂* + CO.", "r²SCAN+rVV10": 1.05, "rev-vdW-DF2": 1.15, "optB88-vdW": 0.8, "HSE06-D3(BJ)": 1.04, "ωB97M-V": 0.85}, {"member": "Ru(tmm)(CO)₃ [tricarbonyl(trimethylenemethane)ruthenium]", "note": "Ru(tmm)(CO)₃ → Ru(tmm)(CO)₂* + CO.", "r²SCAN+rVV10": 1.22, "rev-vdW-DF2": 1.28, "optB88-vdW": 0.97, "HSE06-D3(BJ)": 1.19, "ωB97M-V": 1.02}, {"member": "RuCpEt(CO)₂ [dicarbonyl(cyclopentadienyl)(ethyl)ruthenium]", "note": "O–H* + RuCpEt(CO)₂ → O–RuEt(CO)₂* + CpH.", "r²SCAN+rVV10": 1.18, "rev-vdW-DF2": 1.23, "optB88-vdW": 0.88, "HSE06-D3(BJ)": 1.21, "ωB97M-V": 1.49}, {"member": "RuCp₂ [bis(cyclopentadienyl)ruthenium]", "note": "O–H* + RuCp₂ → O–Ru(C₅H₅)* + CpH.", "r²SCAN+rVV10": 1.96, "rev-vdW-DF2": 1.96, "optB88-vdW": 1.62, "HSE06-D3(BJ)": 2.09, "ωB97M-V": 2.26}, {"member": "RuO₄ [ruthenium tetroxide]", "note": "C–H* + RuO₄ → C–(RuO₄·H)*.", "r²SCAN+rVV10": 0.75, "rev-vdW-DF2": 0.8, "optB88-vdW": 0.64, "HSE06-D3(BJ)": 0.6, "ωB97M-V": 0.78}, {"member": "Ta(NMe₂)₅ [pentakis(dimethylamido)tantalum]", "note": "O–H* + Ta(NMe₂)₅ → O–Ta(NMe₂)₄* + HNMe₂.", "r²SCAN+rVV10": 0.3, "rev-vdW-DF2": 0.31, "optB88-vdW": -0.05, "HSE06-D3(BJ)": 0.19, "ωB97M-V": 0.27}]}]}